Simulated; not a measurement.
{"property": "how strain changes a point defect's energies", "host": "silicon", "formula": "Si", "defect": "Pd on a site of Si", "symbol": "Pd_Si", "method": "Plane-wave PAW DFT, in a supercell of 256 sites with one k-point away from Γ, Gaussian smearing of 0.01 eV and no symmetry, at 0 K and without vibrations, dispersion or spin–orbit coupling. Each charge starts from its own lowest site, structure and spin, which a search of many sites, rebonded shapes and random moves had found in r²SCAN and HSE06, without strain and with an older build. Other low shapes or spins were tried again here, and any that came lower was taken. HSE06 relaxed the atoms to 0.005 eV/Å without strain, and to 0.01 at each strain of the series. DD-r²SCAN and r²SCAN each moved the atoms again, without strain. Each method has its own lattice and elastic constants, and its cutoff's middle is 390 eV in HSE06, 450 eV in DD-r²SCAN and 450 eV in r²SCAN. DD-r²SCAN is a dielectric-dependent global hybrid on r²SCAN, whose 8.5% of exact exchange is the inverse of r²SCAN's optical permittivity. G₀W₀ gives only the slope of the host's gap, on r²SCAN's orbitals and lattice and among 6×6×6 k-points, and warned that its gap or screening isn't converged. Each relaxed cell was searched for lower electronic states, with an open shell's net spin held. A strained one starts from the unstrained structure and magnetic order, so another form may come lower under strain. Dipoles come from the stress less the perfect supercell's, averaged over the defect's own symmetry. Charged formation energies have Kumagai and Oba's correction, with r²SCAN's static permittivity and its slope in the strain. Their dipoles take the band edge's own slope, in place of the program's estimated offset.", "known_error": "Against measurements, and as a share of their mean size, HSE06 missed the volumes of 12 dopants in Si, Ge, GaAs and diamond by 20% on average, the pressure shifts of 16 levels in Si, Ge, GaAs and InP by 19%, and the traceless dipoles of 6 defects in Si and diamond by 26%, with every clear sign right. Most of those levels' shifts are largely the band's own. No other host was checked, and so no oxide or nitride.", "definitions": "Strain and stress are positive in tension. The conventional cell's a lies along x and its b in the plane of x and y, and tensors are listed as xx, yy, zz, yz, xz and xy. The elastic dipole is minus the formation energy's slope in the strain, with the atoms' chemical potentials fixed. The relaxation volume is that energy's slope in the pressure, where 1 Å³ is 6.24 meV/GPa. It's the crystal's change of volume at a fixed number of sites. An atom's listed neighbours are only its nearest, and may leave out bonds that are over about a tenth longer. A charged defect's values depend on where its electrons go, and have the Fermi level tied to the valence band's top unless they name the conduction band. Where a strain splits either edge, dipoles and slopes take its mean, while the series takes the highest valence state and the lowest conduction one. Under biaxial strain the crystal is a film on the named plane with a free face, and under uniaxial stress a bar along the named direction with free sides, both by linear elasticity. Slopes are for the printed orientation under each equivalent plane or direction. The series takes at each sign the one that lowers the energy most, as if the defect could turn. Each charge is oriented and turned by itself, so the difference of two charges' printed slopes needn't be a level's.", "notes": ["At the charge 0: Another spin lay close in the search, so the spin is uncertain.", "At the charge -1: The search's lowest state in HSE06 had three unpaired electrons. A distorted one with a single unpaired electron was chosen by hand instead, as the likelier real state, so it needn't be HSE06's lowest."], "host_crystal": {"space_group": "Fd-3m", "a_b_c_Å": {"HSE06": [5.439, 5.439, 5.439], "DD-r²SCAN": [5.438, 5.438, 5.438], "r²SCAN": [5.444, 5.444, 5.444]}, "volume_per_atom_Å3": {"HSE06": 20.11, "DD-r²SCAN": 20.1, "r²SCAN": 20.17}, "bulk_modulus_GPa": {"HSE06": 98, "DD-r²SCAN": 99, "r²SCAN": 97}, "elastic_constants_in_HSE06_GPa": {"C11": 169, "C12": 63, "C44": 81}, "band_gap_eV": {"HSE06": 1.14, "DD-r²SCAN": 1.13, "r²SCAN": 0.77}, "gap_under_pressure_meV_per_GPa": {"HSE06": -17.8, "DD-r²SCAN": -17.0, "r²SCAN": -17.7, "G₀W₀": -15.4}, "dipole_to_add_per_unit_charge_for_the_conduction_band_in_HSE06_eV": [-1.7, -1.7, -1.7, 0.0, 0.0, 0.0]}, "states": [{"charge": 2, "net_spin_μB": 0, "structure_in_HSE06": {"point_group_within_0.04_Å": "-43m", "in_words": "One Pd has 4 Si at 2.40 Å, and lies on a site of Si, which in the perfect crystal has 4 neighbours at a mean 2.35 Å.", "nearest_atoms_Å": ["Pd 0.00 0.00 0.00", "Si -1.39 -1.39 -1.39", "Si 1.39 1.39 -1.39", "Si 1.39 -1.39 1.39", "Si -1.39 1.39 1.39"]}, "Bader_charges_and_volumes_in_HSE06": "Pd -0.96 e and 25.8 Å³", "elastic_dipole_eV": {"HSE06": [-0.2, -0.2, -0.2, 0.0, 0.0, 0.0], "DD-r²SCAN": [-0.3, -0.3, -0.3, 0.0, 0.0, 0.0], "r²SCAN": [-0.2, -0.2, -0.2, 0.0, 0.0, 0.0]}, "relaxation_volume_Å3": {"HSE06": -0.3, "DD-r²SCAN": -0.4, "r²SCAN": -0.3}, "relaxation_volume_with_the_Fermi_level_at_the_conduction_band_Å3": {"HSE06": -6.0, "DD-r²SCAN": -5.9, "r²SCAN": -5.9}, "slopes_of_the_formation_energy": {"meV_per_%_of_biaxial_strain": {"(0 0 1), (0 1 0), (1 0 0)": {"HSE06": 2, "DD-r²SCAN": 3, "r²SCAN": 2}}, "meV_per_%_of_strain_under_uniaxial_stress": {"[1 1 0], [1 -1 0], [1 0 -1], [0 1 1], [1 0 1], [0 1 -1]": {"HSE06": 1, "DD-r²SCAN": 2, "r²SCAN": 1}}}}, {"charge": 1, "net_spin_μB": 1, "structure_in_HSE06": {"point_group_within_0.04_Å": "mm2", "in_words": "One Pd has 4 Si at 2.38 Å, and lies 0.15 Å from a site of Si, which in the perfect crystal has 4 neighbours at a mean 2.35 Å. The largest moments, in μB, are 0.17 on Pd, 0.16 on Si and 0.16 on Si.", "nearest_atoms_Å": ["Pd 0.00 0.00 0.00", "Si -1.46 -1.18 1.46", "Si 1.46 -1.18 -1.46", "Si -1.32 1.48 -1.32", "Si 1.32 1.48 1.32"]}, "Bader_charges_and_volumes_in_HSE06": "Pd -1.01 e and 25.6 Å³", "elastic_dipole_eV": {"HSE06": [0.0, 0.0], "DD-r²SCAN": [0.0, 0.0], "r²SCAN": [0.0, 0.0]}, "relaxation_volume_Å3": {"HSE06": -1.2, "DD-r²SCAN": -1.2, "r²SCAN": -1.0}, "relaxation_volume_with_the_Fermi_level_at_the_conduction_band_Å3": {"HSE06": -4.0, "DD-r²SCAN": -3.9, "r²SCAN": -3.8}, "slopes_of_the_formation_energy": {"meV_per_%_of_biaxial_strain": {"(0 0 1), (1 0 0)": {"HSE06": 31, "DD-r²SCAN": 30, "r²SCAN": 28}, "(0 1 0)": {"HSE06": -34, "DD-r²SCAN": -34, "r²SCAN": -34}}, "meV_per_%_of_strain_under_uniaxial_stress": {"[1 1 0], [1 -1 0], [0 1 1], [0 1 -1]": {"HSE06": 14, "DD-r²SCAN": 14, "r²SCAN": 13}, "[1 0 -1]": {"HSE06": -67, "DD-r²SCAN": -65, "r²SCAN": -64}, "[1 0 1]": {"HSE06": 35, "DD-r²SCAN": 34, "r²SCAN": 32}}}}, {"charge": 0, "net_spin_μB": 0, "structure_in_HSE06": {"point_group_within_0.04_Å": "2", "in_words": "One Pd has 4 Si at 2.34 to 2.36 Å, and lies on a site of Si, which in the perfect crystal has 4 neighbours at a mean 2.35 Å.", "nearest_atoms_Å": ["Pd 0.00 0.00 0.00", "Si -1.16 1.32 -1.55", "Si -1.16 -1.32 1.55", "Si 1.38 1.24 1.46", "Si 1.38 -1.23 -1.46"]}, "Bader_charges_and_volumes_in_HSE06": "Pd -1.09 e and 25.4 Å³", "elastic_dipole_eV": {"HSE06": [0.0, 0.0], "DD-r²SCAN": [0.0, 0.0], "r²SCAN": [0.0, 0.0, 0.0]}, "relaxation_volume_Å3": {"HSE06": -2.2, "DD-r²SCAN": -2.0, "r²SCAN": -1.7}, "slopes_of_the_formation_energy": {"meV_per_%_of_biaxial_strain": {"(0 0 1)": {"HSE06": 182, "DD-r²SCAN": 177, "r²SCAN": 173}, "(0 1 0)": {"HSE06": -63, "DD-r²SCAN": -61, "r²SCAN": -67}, "(1 0 0)": {"HSE06": -68, "DD-r²SCAN": -68, "r²SCAN": -67}}, "meV_per_%_of_strain_under_uniaxial_stress": {"[1 1 0], [1 -1 0]": {"HSE06": 85, "DD-r²SCAN": 83, "r²SCAN": 81}, "[1 0 -1], [1 0 1]": {"HSE06": -29, "DD-r²SCAN": -29, "r²SCAN": -31}, "[0 1 1]": {"HSE06": -1, "DD-r²SCAN": 0, "r²SCAN": -31}, "[0 1 -1]": {"HSE06": -62, "DD-r²SCAN": -63, "r²SCAN": -31}}}}, {"charge": -1, "net_spin_μB": 1, "structure_in_HSE06": {"point_group_within_0.04_Å": "mm2", "in_words": "One Pd has 4 Si at 2.32 to 2.35 Å, and lies 0.21 Å from a site of Si, which in the perfect crystal has 4 neighbours at a mean 2.35 Å. The largest moments, in μB, are 0.22 on Pd, 0.14 on Si and 0.14 on Si.", "nearest_atoms_Å": ["Pd 0.00 0.00 0.00", "Si 1.48 1.47 1.01", "Si -1.47 -1.47 1.01", "Si 1.32 -1.32 -1.43", "Si -1.33 1.32 -1.43"]}, "elastic_dipole_eV": {"HSE06": [0.0, 0.0], "DD-r²SCAN": [0.0, 0.0], "r²SCAN": [0.0, 0.0]}, "relaxation_volume_Å3": {"HSE06": -2.1, "DD-r²SCAN": -2.0, "r²SCAN": -1.9}, "relaxation_volume_with_the_Fermi_level_at_the_conduction_band_Å3": {"HSE06": 0.8, "DD-r²SCAN": 0.8, "r²SCAN": 0.9}, "slopes_of_the_formation_energy": {"meV_per_%_of_biaxial_strain": {"(0 0 1)": {"HSE06": -108, "DD-r²SCAN": -108, "r²SCAN": -105}, "(0 1 0), (1 0 0)": {"HSE06": 78, "DD-r²SCAN": 77, "r²SCAN": 74}}, "meV_per_%_of_strain_under_uniaxial_stress": {"[1 1 0]": {"HSE06": -102, "DD-r²SCAN": -101, "r²SCAN": -98}, "[1 -1 0]": {"HSE06": 1, "DD-r²SCAN": 0, "r²SCAN": 0}, "[1 0 -1], [0 1 1], [1 0 1], [0 1 -1]": {"HSE06": 37, "DD-r²SCAN": 36, "r²SCAN": 35}}}}], "levels": [{"transition": "(+2/+1)", "notes": ["In r²SCAN it lies outside the gap."], "above_the_valence_band_eV": {"HSE06": 0.06, "DD-r²SCAN": 0.06, "r²SCAN": -0.05}, "growth_of_its_distance_from_the_valence_band_meV_per_GPa": {"HSE06": -6, "DD-r²SCAN": -5, "r²SCAN": -4}, "growth_of_its_distance_from_the_conduction_band_meV_per_GPa": {"HSE06": -12, "DD-r²SCAN": -12, "r²SCAN": -13}}, {"transition": "(+1/0)", "above_the_valence_band_eV": {"HSE06": 0.33, "DD-r²SCAN": 0.35, "r²SCAN": 0.21}, "growth_of_its_distance_from_the_valence_band_meV_per_GPa": {"HSE06": -6, "DD-r²SCAN": -6, "r²SCAN": -4}, "growth_of_its_distance_from_the_conduction_band_meV_per_GPa": {"HSE06": -11, "DD-r²SCAN": -11, "r²SCAN": -13}}, {"transition": "(0/-1)", "above_the_valence_band_eV": {"HSE06": 0.9, "DD-r²SCAN": 0.86, "r²SCAN": 0.7}, "growth_of_its_distance_from_the_valence_band_meV_per_GPa": {"HSE06": 1, "DD-r²SCAN": 0, "r²SCAN": -1}, "growth_of_its_distance_from_the_conduction_band_meV_per_GPa": {"HSE06": -18, "DD-r²SCAN": -17, "r²SCAN": -17}}], "agreement_of_the_methods": "Each of the defect's volumes and slopes has 3 methods. Of the 27 that aren't close to zero, they agree on every sign, and their range is a median 8% of the largest size. They agree on the order of the charges' volumes. With r²SCAN in a supercell of 512 sites with its own shape and k-point, the relaxation volume of the charge +2 is -0.7 Å³ against -0.3, which differs by 2% of the host's volume per atom. Its dipole's components change by up to 0.3 eV and its principal values by 0.6, of at most 0.2. With r²SCAN in a supercell of 512 sites with its own shape and k-point, the relaxation volume of the charge +1 is -1.1 Å³ against -1.0, which differs by 1% of the host's volume per atom. Its dipole's components change by up to 3.1 eV and its principal values by 0.8, of at most 5.1, so its shape and the slopes that follow from it aren't settled. With r²SCAN in a supercell of 512 sites with its own shape and k-point, the relaxation volume of the charge 0 is -2.1 Å³ against -1.7, which differs by 2% of the host's volume per atom. Its dipole's components change by up to 3.1 eV and its principal values by 0.5, of at most 8.2, so its shape and the slopes that follow from it aren't settled. With r²SCAN in a supercell of 512 sites with its own shape and k-point, the relaxation volume of the charge -1 is -2.0 Å³ against -1.9, which differs by 1% of the host's volume per atom. Its dipole's components change by up to 0.8 eV and its principal values by 0.2, of at most 8.0.", "series_in_HSE06": {"hydrostatic_pressure": {"volume_change_%": [-1.5, 0.0, 1.5], "pressure_GPa": [1.52, 0.0, -1.42], "band_gap_eV": [1.109, 1.136, 1.162], "charge_+2": {"change_in_formation_energy_meV": [-2, 0, 1], "the_same_at_the_conduction_band_meV": [-56, 0, 53], "mean_distance_from_Pd_to_its_4_nearest_Si_Å": [2.388, 2.4, 2.412]}, "charge_+1": {"change_in_formation_energy_meV": [-11, 0, 9], "the_same_at_the_conduction_band_meV": [-38, 0, 35], "mean_distance_from_Pd_to_its_4_nearest_Si_Å": [2.367, 2.379, 2.392]}, "charge_0": {"change_in_formation_energy_meV": [-23, 0, 18], "mean_distance_from_Pd_to_its_4_nearest_Si_Å": [2.339, 2.351, 2.362]}, "charge_-1": {"change_in_formation_energy_meV": [-22, 0, 17], "mean_distance_from_Pd_to_its_4_nearest_Si_Å": [2.326, 2.336, 2.346]}, "(+2/+1)_above_the_valence_band_eV": [0.048, 0.057, 0.065], "(+1/0)_above_the_valence_band_eV": [0.319, 0.331, 0.339], "(0/-1)_above_the_valence_band_eV": [0.902, 0.901, 0.901]}, "biaxial_strain_on_(0 0 1)_unless_another_is_named": {"strain_%": [-2.0, -1.0, 0.0, 1.0, 2.0], "stress_GPa": [-3.92, -1.9, 0.0, 1.8, 3.49], "volume_change_per_unit_strain": 1.26, "band_gap_eV": [0.89, 1.015, 1.136, 0.965, 0.799], "rise_of_the_valence_top_beyond_its_mean_slope_meV": [97, 46, 0, 86, 169], "what_spin–orbit_coupling_would_add_to_that_rise_meV": [0, 0, 0, -14, -16], "charge_+2": {"change_in_formation_energy_meV": [151, 81, 0, 164, 304], "the_same_at_the_conduction_band_meV": [-341, -161, 0, -178, -370], "mean_distance_from_Pd_to_its_4_nearest_Si_Å": [2.379, 2.39, 2.4, 2.411, 2.422]}, "charge_+1": {"plane": ["(0 0 1)", "(0 0 1)", null, "(0 1 0)", "(0 1 0)"], "change_in_formation_energy_meV": [-107, -36, 0, 46, 79], "the_same_at_the_conduction_band_meV": [-353, -157, 0, -125, -258], "mean_distance_from_Pd_to_its_4_nearest_Si_Å": [2.358, 2.368, 2.379, 2.39, 2.4]}, "charge_0": {"plane": ["(0 0 1)", "(0 0 1)", null, "(1 0 0)", "(1 0 0)"], "change_in_formation_energy_meV": [-418, -196, 0, -71, -147], "mean_distance_from_Pd_to_its_4_nearest_Si_Å": [2.331, 2.341, 2.351, 2.36, 2.369]}, "charge_-1": {"plane": ["(0 1 0)", "(0 1 0)", null, "(0 0 1)", "(0 0 1)"], "change_in_formation_energy_meV": [-374, -161, 0, -194, -387], "mean_distance_from_Pd_to_its_4_nearest_Si_Å": [2.317, 2.326, 2.336, 2.345, 2.353]}, "(+2/+1)_above_the_valence_band_eV": [-0.201, -0.06, 0.057, -0.061, -0.167], "notes": ["At -2%, -1%, +1% and +2%, (+2/+1) lies in the valence band, so the charge +2 isn't stable in the gap there, though the supercell holds it.", "At -2%, (0/-1) lies in the conduction band, so the charge -1 isn't stable in the gap there, though the supercell holds it."], "(+1/0)_above_the_valence_band_eV": [0.02, 0.17, 0.331, 0.213, 0.104], "(0/-1)_above_the_valence_band_eV": [0.944, 0.936, 0.901, 0.778, 0.661]}, "uniaxial_stress_along_[1 1 0]_unless_another_is_named": {"strain_%": [-1.0, 0.0, 1.0], "stress_GPa": [-1.76, 0.0, 1.7], "volume_change_per_unit_strain": 0.59, "band_gap_eV": [1.027, 1.136, 1.048], "rise_of_the_valence_top_beyond_its_mean_slope_meV": [74, 0, 40], "what_spin–orbit_coupling_would_add_to_that_rise_meV": [-13, 0, -5], "charge_+2": {"change_in_formation_energy_meV": [143, 0, 75], "the_same_at_the_conduction_band_meV": [-75, 0, -101], "mean_distance_from_Pd_to_its_4_nearest_Si_Å": [2.395, 2.4, 2.406]}, "charge_+1": {"direction": ["[1 0 1]", null, "[1 0 -1]"], "change_in_formation_energy_meV": [35, 0, -28], "the_same_at_the_conduction_band_meV": [-74, 0, -116], "mean_distance_from_Pd_to_its_4_nearest_Si_Å": [2.375, 2.379, 2.384]}, "charge_0": {"direction": ["[1 1 0]", null, "[0 1 -1]"], "change_in_formation_energy_meV": [-92, 0, -88], "mean_distance_from_Pd_to_its_4_nearest_Si_Å": [2.346, 2.351, 2.354]}, "charge_-1": {"direction": ["[1 0 -1]", null, "[1 1 0]"], "change_in_formation_energy_meV": [-152, 0, -140], "mean_distance_from_Pd_to_its_4_nearest_Si_Å": [2.331, 2.336, 2.34]}, "(+2/+1)_above_the_valence_band_eV": [-0.051, 0.057, -0.046], "notes": ["At -1% and +1%, (+2/+1) lies in the valence band, so the charge +2 isn't stable in the gap there, though the supercell holds it."], "(+1/0)_above_the_valence_band_eV": [0.204, 0.331, 0.271], "(0/-1)_above_the_valence_band_eV": [0.841, 0.901, 0.849]}}, "run_times": ["HSE06 relaxation and search for lower states of the perfect supercell, in the DFT code (256 atoms): 30 s on one H200.", "HSE06 relaxation and search for lower states, in the DFT code, 5 runs (256 atoms): 41 to 103 s each on one H200.", "HSE06 relaxations and searches for lower states under strain of the perfect supercell, in the DFT code, 3 runs (256 atoms): 59 to 105 s each on one H100.", "HSE06 relaxations and searches for lower states under strain of the perfect supercell, in the DFT code, 5 runs (256 atoms): 56 to 110 s each on one H200.", "HSE06 relaxations and searches for lower states under strain, in the DFT code, 4 runs (256 atoms): 263 to 340 s each on one H200.", "r²SCAN relaxation and search for lower states of the perfect supercell, in the DFT code (256 atoms): 158 s on 16 vCPUs (AMD EPYC).", "r²SCAN relaxation, in the DFT code, 5 runs (256 atoms): 221 to 653 s each on 8 vCPUs (AMD EPYC, Intel Xeon).", "HSE06 relaxation, in the DFT code, 2 runs (256 atoms): 16 to 20 s each on one H200.", "DD-r²SCAN relaxation and search for lower states of the perfect supercell, in the DFT code (256 atoms): 47 s on one H200.", "DD-r²SCAN relaxation and search for lower states, in the DFT code, 3 runs (256 atoms): 52 to 70 s each on one H200.", "DD-r²SCAN relaxation and search for lower states, in the DFT code (256 atoms): 84 s on one H100.", "r²SCAN relaxation and search for lower states, in the DFT code, 4 runs (256 atoms): 200 to 552 s each on 16 vCPUs (AMD EPYC, Intel Xeon).", "r²SCAN relaxation and search for lower states of the perfect supercell, in the DFT code (512 atoms): 308 s on 32 vCPUs (AMD EPYC).", "r²SCAN relaxation and search for lower states, in the DFT code, 4 runs (512 atoms): 459 to 1,468 s each on 32 vCPUs (AMD EPYC, Intel Xeon)."]}